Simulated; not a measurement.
{"formula": "Y2Mn3Al", "space_group": "R-3m", "property": "altermagnetism and spin splitting", "method": {"name": "r²SCAN", "program": "dft", "known_error": "Its classing of a given order agreed with a second analysis for all 137 antiferromagnets in our tests, so it is as sure as the calculated order and structure."}, "notes": ["The remaining notes are on the crystal's structure and ground state.", "r²SCAN can give a metal moments that are too large, or that the real one lacks, and can choose the wrong order.", "r²SCAN's large moments on Mn made several metals' volumes over 5% too large in our tests."], "caution": "The crystal's structure or ground state is in some doubt; see the notes after the results.", "values": {"is_altermagnet": false, "largest_spin_moment_within_a_sphere_μB": 3.91}, "structure": {"cell": {"a": 5.552, "c": 13.705}, "sites": [["Y", "6c", 0, 0, 0.3756], ["Mn", "9d", 0.5, 0, 0.5], ["Al", "3a", 0, 0, 0]], "relaxed_in": "r²SCAN", "starting_structure": "a guess, made by putting other elements into a known structure and scaling its cell"}, "ground_state": {"method": "r²SCAN", "program": "dft", "energy_above_hull_meV_per_atom": 5, "magnetic_order": "antiferromagnetic"}, "notes_on_the_results": {"notes": ["In the calculated order, spins are opposed in 2/3 of the Mn–Mn pairs at 2.78 Å. The real crystal's pattern can be another.", "It isn't an altermagnet, since a translation takes one spin's atoms to the other's, which makes the two spins' bands the same at every k-point. None of the orders that were searched is one.", "The remaining notes are on the crystal's structure and ground state.", "A non-collinear magnetic order, of which none was calculated, is likely to be lower.", "In its magnetic order, a distortion strains the crystal by up to 0.9% and shifts atoms by up to 0.09 Å, which is averaged out in the structure that is given."]}}